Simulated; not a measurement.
{"series": "Selective deposition: each precursor on a layer of pyridine on bare cubic TaN(100), distorted", "what_changes": "the precursor", "about": "These values are gathered from the members' own records, and the series may have further members that aren't given here. A pair of members is compared in the methods that have both. The methods disagree on it if two put it in opposite orders, each by more than any stated margin, and it's otherwise too close to tell if one is within that margin. Signs are counted likewise. A percentage is null where the mean size is within the margin. Agreement between methods doesn't show that they're right.", "quantities": [{"quantity": "the whole precursor's adsorption energy on the full layer, in eV", "methods_and_checks": ["Plane-wave PAW DFT on slabs in the DFT code. Learned potentials proposed the structures, r²SCAN+rVV10 converged them, and any other method is a single point on those. Energies have no zero-point terms. Each member has the fastest of its searched reactions, by transition-state theory at 250 °C and 10 Pa, so the sort can change along the series. A product can fall back until its by-product leaves, or until a further step uses it up, which is assumed to take a second. An H atom that splits off an arriving molecule on a metal is assumed not to return. The layer is one packing in a small periodic cell, on an ideal slab, and a missing molecule repeats in every cell. A real layer has a range of gaps, and boundaries and dirt, and can spread aside to make room. A co-reactant can also change it, as by hydrolysing a silane's remaining ligands. So these numbers don't say whether a real film grows. No barrier in a layer has been checked against a measurement. Forty cases on layers were searched again, from another seed and with twice the effort. In r²SCAN+rVV10, 76 bound states moved by 0.06 eV on average (5% of the binding), and three were lower by 0.2 to 0.9 eV. 126 reactions' tops moved by 0.15 eV (13% of their mean distance from the gas's level): 12 were lower by 0.2 to 1.3 eV, and 14 higher by 0.2 to 1.0. So the fastest rate at 250 °C moved over a hundredfold on 17 of 75 faces. Both searches share their potentials and their rules for sites, and can miss the same path. These are calculated steps on ideal slabs, and no forecast of whether or where a film grows, even where the methods agree. A rule that we built on such steps called 22 of 50 published cases of selective deposition rightly (44%), where always saying “no selectivity” gets 25. Our TaN(100) has only three planes, which may be too few. "], "members": [{"member": "Hf(NMe₂)₄ [tetrakis(dimethylamido)hafnium]", "r²SCAN+rVV10": -0.64, "rev-vdW-DF2": -0.55, "optB88-vdW": -0.81}, {"member": "HfCl₄ [hafnium tetrachloride]", "r²SCAN+rVV10": -0.36, "rev-vdW-DF2": -0.34, "optB88-vdW": -0.49}, {"member": "MoCl₅ [molybdenum pentachloride]", "note": "It's held by a transfer of charge, with no bond, and so this depends on its coverage.", "r²SCAN+rVV10": -2.57, "rev-vdW-DF2": -2.05, "optB88-vdW": -2.31}, {"member": "MoO₂Cl₂ [dichlorodioxomolybdenum]", "note": "It's held by a transfer of charge, with no bond, and so this depends on its coverage.", "r²SCAN+rVV10": -1.23, "rev-vdW-DF2": -1.03, "optB88-vdW": -1.21}, {"member": "Ru(EtCp)₂ [bis(ethylcyclopentadienyl)ruthenium]", "r²SCAN+rVV10": -0.64, "rev-vdW-DF2": -0.54, "optB88-vdW": -0.79}], "agreement": {"margin": 0.1, "all methods": {"on_each_member's_sign": {"agree": 5, "disagree": 0}, "on_each_pair's_order": {"agree": 9, "disagree": 0, "too_close_to_tell": 1}}, "rev-vdW-DF2 against r²SCAN+rVV10": {"on_each_member's_sign": {"agree": 5, "disagree": 0}, "on_each_pair's_order": {"agree": 9, "disagree": 0, "too_close_to_tell": 1}, "mean_difference": 0.186, "mean_absolute_difference_as_percent_of_the_mean_size": 17.1, "mean_absolute_difference_in_changes_between_members_as_percent_of_their_mean_size": 22.2}, "optB88-vdW against r²SCAN+rVV10": {"on_each_member's_sign": {"agree": 5, "disagree": 0}, "on_each_pair's_order": {"agree": 9, "disagree": 0, "too_close_to_tell": 1}, "mean_difference": -0.034, "mean_absolute_difference_as_percent_of_the_mean_size": 13.4, "mean_absolute_difference_in_changes_between_members_as_percent_of_their_mean_size": 20.6}}}, {"quantity": "the energy of the fastest reaction's top on the full layer, from the reactants, in eV", "methods_and_checks": ["Plane-wave PAW DFT on slabs in the DFT code. Learned potentials proposed the structures, r²SCAN+rVV10 converged them, and any other method is a single point on those. Energies have no zero-point terms. Each member has the fastest of its searched reactions, by transition-state theory at 250 °C and 10 Pa, so the sort can change along the series. A product can fall back until its by-product leaves, or until a further step uses it up, which is assumed to take a second. An H atom that splits off an arriving molecule on a metal is assumed not to return. The layer is one packing in a small periodic cell, on an ideal slab, and a missing molecule repeats in every cell. A real layer has a range of gaps, and boundaries and dirt, and can spread aside to make room. A co-reactant can also change it, as by hydrolysing a silane's remaining ligands. So these numbers don't say whether a real film grows. No barrier in a layer has been checked against a measurement. Forty cases on layers were searched again, from another seed and with twice the effort. In r²SCAN+rVV10, 76 bound states moved by 0.06 eV on average (5% of the binding), and three were lower by 0.2 to 0.9 eV. 126 reactions' tops moved by 0.15 eV (13% of their mean distance from the gas's level): 12 were lower by 0.2 to 1.3 eV, and 14 higher by 0.2 to 1.0. So the fastest rate at 250 °C moved over a hundredfold on 17 of 75 faces. Both searches share their potentials and their rules for sites, and can miss the same path. These are calculated steps on ideal slabs, and no forecast of whether or where a film grows, even where the methods agree. A rule that we built on such steps called 22 of 50 published cases of selective deposition rightly (44%), where always saying “no selectivity” gets 25. Our TaN(100) has only three planes, which may be too few. "], "members": [{"member": "Hf(NMe₂)₄ [tetrakis(dimethylamido)hafnium]", "note": "Hf(NMe₂)₄ → C₈H₂₃HfN₄* + H*, by C–H scission, on the face's metal atoms. Its top is a constrained structure, and no saddle. Somewhere on its path other bonds changed too, or an inhibitor was pushed up.", "r²SCAN+rVV10": 4.21, "rev-vdW-DF2": 4.47, "optB88-vdW": 4.15}, {"member": "HfCl₄ [hafnium tetrachloride]", "note": "HfCl₄ → HfCl₃* + Cl*. Its top is a constrained structure, and no saddle. Somewhere on its path other bonds changed too, or an inhibitor was pushed up.", "r²SCAN+rVV10": 1.86, "rev-vdW-DF2": 2.2, "optB88-vdW": 1.97}, {"member": "MoCl₅ [molybdenum pentachloride]", "note": "MoCl₅ → MoCl₄* + Cl*. Its top is a constrained structure, and no saddle. Its product has a Cl with no bond to the face or the layer. Whether that would stay wasn't calculated.", "r²SCAN+rVV10": -1.34, "rev-vdW-DF2": -0.85, "optB88-vdW": -1.15}, {"member": "MoO₂Cl₂ [dichlorodioxomolybdenum]", "note": "MoO₂Cl₂ → MoOCl₂* + O*. Somewhere on its path other bonds changed too, or an inhibitor was pushed up.", "r²SCAN+rVV10": 0.42, "rev-vdW-DF2": 0.87, "optB88-vdW": 0.56}, {"member": "Ru(EtCp)₂ [bis(ethylcyclopentadienyl)ruthenium]", "note": "Ru(EtCp)₂ → C₁₄H₁₇Ru* + H*, by C–H scission, on the face's metal atoms. Its top is a constrained structure, and no saddle. Somewhere on its path other bonds changed too, or an inhibitor was pushed up.", "r²SCAN+rVV10": 4.58, "rev-vdW-DF2": 4.88, "optB88-vdW": 4.59}], "agreement": {"margin": 0.1, "all methods": {"on_each_member's_sign": {"agree": 5, "disagree": 0}, "on_each_pair's_order": {"agree": 10, "disagree": 0}}, "rev-vdW-DF2 against r²SCAN+rVV10": {"on_each_member's_sign": {"agree": 5, "disagree": 0}, "on_each_pair's_order": {"agree": 10, "disagree": 0}, "mean_difference": 0.368, "mean_absolute_difference_as_percent_of_the_mean_size": 14.8, "mean_absolute_difference_in_changes_between_members_as_percent_of_their_mean_size": 3.9}, "optB88-vdW against r²SCAN+rVV10": {"on_each_member's_sign": {"agree": 5, "disagree": 0}, "on_each_pair's_order": {"agree": 10, "disagree": 0}, "mean_difference": 0.078, "mean_absolute_difference_as_percent_of_the_mean_size": 4.1, "mean_absolute_difference_in_changes_between_members_as_percent_of_their_mean_size": 4.0}}}, {"quantity": "the whole precursor's adsorption energy on the layer with one molecule missing, in eV", "methods_and_checks": ["Plane-wave PAW DFT on slabs in the DFT code. Learned potentials proposed the structures, r²SCAN+rVV10 converged them, and any other method is a single point on those. Energies have no zero-point terms. Each member has the fastest of its searched reactions, by transition-state theory at 250 °C and 10 Pa, so the sort can change along the series. A product can fall back until its by-product leaves, or until a further step uses it up, which is assumed to take a second. An H atom that splits off an arriving molecule on a metal is assumed not to return. The layer is one packing in a small periodic cell, on an ideal slab, and a missing molecule repeats in every cell. A real layer has a range of gaps, and boundaries and dirt, and can spread aside to make room. A co-reactant can also change it, as by hydrolysing a silane's remaining ligands. So these numbers don't say whether a real film grows. No barrier in a layer has been checked against a measurement. Forty cases on layers were searched again, from another seed and with twice the effort. In r²SCAN+rVV10, 76 bound states moved by 0.06 eV on average (5% of the binding), and three were lower by 0.2 to 0.9 eV. 126 reactions' tops moved by 0.15 eV (13% of their mean distance from the gas's level): 12 were lower by 0.2 to 1.3 eV, and 14 higher by 0.2 to 1.0. So the fastest rate at 250 °C moved over a hundredfold on 17 of 75 faces. Both searches share their potentials and their rules for sites, and can miss the same path. These are calculated steps on ideal slabs, and no forecast of whether or where a film grows, even where the methods agree. A rule that we built on such steps called 22 of 50 published cases of selective deposition rightly (44%), where always saying “no selectivity” gets 25. Our TaN(100) has only three planes, which may be too few. "], "members": [{"member": "Hf(NMe₂)₄ [tetrakis(dimethylamido)hafnium]", "r²SCAN+rVV10": -0.65, "rev-vdW-DF2": -0.55, "optB88-vdW": -0.81}, {"member": "HfCl₄ [hafnium tetrachloride]", "r²SCAN+rVV10": -2.2, "rev-vdW-DF2": -1.75, "optB88-vdW": -1.96}, {"member": "MoCl₅ [molybdenum pentachloride]", "note": "It's held by a transfer of charge, with no bond, and so this depends on its coverage.", "r²SCAN+rVV10": -2.49, "rev-vdW-DF2": -1.95, "optB88-vdW": -2.23}, {"member": "MoO₂Cl₂ [dichlorodioxomolybdenum]", "r²SCAN+rVV10": -3.65, "rev-vdW-DF2": -3.04, "optB88-vdW": -3.31}, {"member": "Ru(EtCp)₂ [bis(ethylcyclopentadienyl)ruthenium]", "r²SCAN+rVV10": -0.68, "rev-vdW-DF2": -0.56, "optB88-vdW": -0.8}], "agreement": {"margin": 0.1, "all methods": {"on_each_member's_sign": {"agree": 5, "disagree": 0}, "on_each_pair's_order": {"agree": 9, "disagree": 0, "too_close_to_tell": 1}}, "rev-vdW-DF2 against r²SCAN+rVV10": {"on_each_member's_sign": {"agree": 5, "disagree": 0}, "on_each_pair's_order": {"agree": 9, "disagree": 0, "too_close_to_tell": 1}, "mean_difference": 0.364, "mean_absolute_difference_as_percent_of_the_mean_size": 18.8, "mean_absolute_difference_in_changes_between_members_as_percent_of_their_mean_size": 18.4}, "optB88-vdW against r²SCAN+rVV10": {"on_each_member's_sign": {"agree": 5, "disagree": 0}, "on_each_pair's_order": {"agree": 9, "disagree": 0, "too_close_to_tell": 1}, "mean_difference": 0.112, "mean_absolute_difference_as_percent_of_the_mean_size": 11.6, "mean_absolute_difference_in_changes_between_members_as_percent_of_their_mean_size": 17.7}}}, {"quantity": "the energy of the fastest reaction's top on the layer with one molecule missing, from the reactants, in eV", "methods_and_checks": ["Plane-wave PAW DFT on slabs in the DFT code. Learned potentials proposed the structures, r²SCAN+rVV10 converged them, and any other method is a single point on those. Energies have no zero-point terms. Each member has the fastest of its searched reactions, by transition-state theory at 250 °C and 10 Pa, so the sort can change along the series. A product can fall back until its by-product leaves, or until a further step uses it up, which is assumed to take a second. An H atom that splits off an arriving molecule on a metal is assumed not to return. The layer is one packing in a small periodic cell, on an ideal slab, and a missing molecule repeats in every cell. A real layer has a range of gaps, and boundaries and dirt, and can spread aside to make room. A co-reactant can also change it, as by hydrolysing a silane's remaining ligands. So these numbers don't say whether a real film grows. No barrier in a layer has been checked against a measurement. Forty cases on layers were searched again, from another seed and with twice the effort. In r²SCAN+rVV10, 76 bound states moved by 0.06 eV on average (5% of the binding), and three were lower by 0.2 to 0.9 eV. 126 reactions' tops moved by 0.15 eV (13% of their mean distance from the gas's level): 12 were lower by 0.2 to 1.3 eV, and 14 higher by 0.2 to 1.0. So the fastest rate at 250 °C moved over a hundredfold on 17 of 75 faces. Both searches share their potentials and their rules for sites, and can miss the same path. These are calculated steps on ideal slabs, and no forecast of whether or where a film grows, even where the methods agree. A rule that we built on such steps called 22 of 50 published cases of selective deposition rightly (44%), where always saying “no selectivity” gets 25. Our TaN(100) has only three planes, which may be too few. "], "members": [{"member": "Hf(NMe₂)₄ [tetrakis(dimethylamido)hafnium]", "note": "Hf(NMe₂)₄ → C₈H₂₃HfN₄* + H*, by C–H scission, on the face's metal atoms.", "r²SCAN+rVV10": 1.41, "rev-vdW-DF2": 1.61, "optB88-vdW": 1.22}, {"member": "HfCl₄ [hafnium tetrachloride]", "note": "The products of scission of its Hf–Cl bond didn't keep their bonds as DFT relaxed them. The products of an attack at the N that anchors the inhibitor, with a ligand going to the face's Ta didn't keep their bonds as DFT relaxed them."}, {"member": "MoCl₅ [molybdenum pentachloride]", "note": "MoCl₅ → MoCl₄* + Cl*. Its top is a constrained structure, and no saddle.", "r²SCAN+rVV10": -2.31, "rev-vdW-DF2": -1.71, "optB88-vdW": -2.05}, {"member": "MoO₂Cl₂ [dichlorodioxomolybdenum]", "note": "MoO₂Cl₂ → MoO₂Cl* + Cl*. Its top is a constrained structure, and no saddle. Somewhere on its path other bonds changed too, or an inhibitor was pushed up.", "r²SCAN+rVV10": -1.12, "rev-vdW-DF2": -0.85, "optB88-vdW": -1.1}, {"member": "Ru(EtCp)₂ [bis(ethylcyclopentadienyl)ruthenium]", "note": "Ru(EtCp)₂ → C₁₄H₁₇Ru* + H*, by C–H scission, on the face's metal atoms. Its top is a constrained structure, and no saddle.", "r²SCAN+rVV10": 1.09, "rev-vdW-DF2": 1.26, "optB88-vdW": 0.98}], "agreement": {"margin": 0.1, "all methods": {"on_each_member's_sign": {"agree": 4, "disagree": 0}, "on_each_pair's_order": {"agree": 6, "disagree": 0}}, "rev-vdW-DF2 against r²SCAN+rVV10": {"on_each_member's_sign": {"agree": 4, "disagree": 0}, "on_each_pair's_order": {"agree": 6, "disagree": 0}, "mean_difference": 0.31, "mean_absolute_difference_as_percent_of_the_mean_size": 20.9, "mean_absolute_difference_in_changes_between_members_as_percent_of_their_mean_size": 10.2}, "optB88-vdW against r²SCAN+rVV10": {"on_each_member's_sign": {"agree": 4, "disagree": 0}, "on_each_pair's_order": {"agree": 6, "disagree": 0}, "mean_difference": -0.005, "mean_absolute_difference_as_percent_of_the_mean_size": 9.8, "mean_absolute_difference_in_changes_between_members_as_percent_of_their_mean_size": 11.1}}}]}